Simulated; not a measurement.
{"formula": "CrMn4Rh10Ga5", "space_group": "R-3m", "property": "magnetic ground state among collinear orders", "method": {"name": "r²SCAN", "program": "dft", "known_error": "On metals of V to Ni other than oxides and halides in our tests, it told rightly whether a magnet has a net moment or is an antiferromagnet in 82 of 96, made strong magnets' net moments 14% too large on average, and gave moments to 13 of 22 that have no magnetic order. Its competing phases and elements may have used any of our builds. Put on one zero, their energies agreed within 0.13 meV per atom in nine of ten, but about one magnetic run in fifty ended in another state."}, "notes": ["The moments are spins alone, and a site's is that within a sphere whose radius is about 0.4 of its atom's shortest bond.", "A label such as Mn1 counts that element's sites, in the structure's order.", "Plain r²SCAN's moments in the antiferromagnetic metals that we tested were about right where the measured ones are large, but 1 to 2 μB too high where those are about 2 μB or less. Plain r²SCAN also gives moments, small or large, to many metals that have no magnetic order."], "caution": "Some of these results are doubtful; see the notes after them.", "values": {"magnetic_order": "antiferromagnetic", "kind_of_order_is_decided_in_this_method": false, "net_moment_μB_per_formula_unit": 0.0, "site_moments_μB": {"Cr": [2.82, -2.82], "Mn1": [3.86, -3.86], "Mn2": [3.87, -3.87], "Rh1": [0.31, -0.31], "Rh2": [0.18, -0.18], "Rh3": [0.41, -0.41], "Rh4": [0.21, -0.21], "Rh5": [0.4, -0.4], "Ga2": [0.03, -0.03]}, "list_of_orders": [{"order": "the ground state's order (spins opposed in 1/3 of the Mn1–Mn1 pairs at 4.25 Å, all of the Cr–Mn2 pairs at 4.26 Å and none of the Mn1–Mn2 pairs at 4.26 Å)", "energy_meV_per_magnetic_atom": -43}, {"order": "Cr opposed to Mn (spins opposed in none of the Mn1–Mn1 pairs at 4.25 Å, all of the Cr–Mn2 pairs at 4.26 Å and none of the Mn1–Mn2 pairs at 4.26 Å)", "energy_meV_per_magnetic_atom": -42}, {"order": "spins opposed in 1/3 of the Mn1–Mn1 pairs at 4.25 Å, all of the Cr–Mn2 pairs at 4.26 Å and half of the Mn1–Mn2 pairs at 4.26 Å", "energy_meV_per_magnetic_atom": -28}, {"order": "parallel spins", "energy_meV_per_magnetic_atom": 0}]}, "structure": {"cell": {"a": 4.258, "c": 52.195}, "sites": [["Cr", "3a", 0, 0, 0], ["Mn", "6c", 0, 0, 0.2003], ["Mn", "6c", 0, 0, 0.4], ["Rh", "6c", 0, 0, 0.0491], ["Rh", "6c", 0, 0, 0.1504], ["Rh", "6c", 0, 0, 0.2502], ["Rh", "6c", 0, 0, 0.3493], ["Rh", "6c", 0, 0, 0.45], ["Ga", "3b", 0, 0, 0.5], ["Ga", "6c", 0, 0, 0.1], ["Ga", "6c", 0, 0, 0.2997]], "relaxed_in": "r²SCAN", "starting_structure": "a guess, made by putting other elements into another crystal's structure, and relaxing or resizing it with learned potentials"}, "ground_state": {"method": "r²SCAN", "program": "dft", "energy_above_hull_meV_per_atom": 0}, "notes_on_the_results": {"notes": ["By their coarse meshes of k-points, the list's energies can be several meV off.", "The magnetic order is undecided, since the lowest states are too close to rank with confidence. One of them has a net moment of 15.3 μB per formula unit, and the values are for another. Spins are opposed in all of the Cr–Mn2 pairs at 4.26 Å and in all of the Mn1–Mn1 pairs at 4.28 Å.", "This is the lowest state found from 23 collinear starts. The list's distances and energies, per Cr or Mn atom, are from rougher runs with fewer k-points, on the structure relaxed from parallel spins. With the two compared states relaxed and with the full k-points, this state lies 46 meV per Cr or Mn atom below parallel spins. The list leaves out further states, from −14.6 up."]}}